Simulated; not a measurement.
{"formula": "La3Ga5GeO14", "space_group": "P321", "property": "orbital make-up of the electronic states", "method": {"name": "r²SCAN, with Löwdin's projections of the states", "program": "our DFT code", "known_error": "In our tests on 61 crystals, our DFT code and VASP agreed within 0.05 eV on a centre and 1 point on a share nine times in ten, but another choice of orbitals often changes a share by 10 to 60% of itself, and typically moves a centre by 0.1 eV, or by 0.3 for an early metal's d and 0.7 for a metal's p."}, "notes": ["Our DFT code projects the states on free atoms' orbitals, made orthogonal by Löwdin's method, and our own script averages over energy, so counts and shares are approximate.", "A shell's centre is the mean energy of the middle 80% of its filled states, over all its element's atoms, and its marks are the means around their 10% and 90% points. Its count includes its share of the bonds, so a formally empty shell has one too.", "What a shell has below the lowest energy that is counted, as in the 2s bands of N, O and F, is left out, so its count can be short.", "Energies are from the valence-band top, and states are counted down to −12 eV, or −17 for Ga 4s and Ge 4s. A shell may have gaps between its marks, so its centre is a mean and needn't be a level. Weight in a distant band can pull a mark far out, and the centre too.", "The shares of the highest filled and the lowest empty state are means over any states that are degenerate with them. Those within 0.3 eV can differ, since a flatter band nearby can outweigh that state.", "The d shell of La is wide enough to take in part of the neighbours' states, so its weight in the filled states can be too high.", "The f shell of La is empty in the free atom, so its count is mixed in from other states, and its weight in the filled states depends much on the projection.", "The remaining notes are on the crystal's structure and ground state.", "The gap in r²SCAN is typically 20 to 30% too narrow, by our tests."], "caution": "Some of these results are doubtful; see the notes after them.", "values": {"filled_shells": {"La 5d": {"electrons_per_atom": 1.0, "centre_eV": -2.17, "lower_mark_eV": -4.4, "upper_mark_eV": -0.7}, "La 4f": {"electrons_per_atom": 0.2, "centre_eV": -1.36, "lower_mark_eV": -3.8, "upper_mark_eV": -0.3}, "Ga 4s": {"electrons_per_atom": 0.5, "centre_eV": -5.01, "lower_mark_eV": -7.1, "upper_mark_eV": -3.3}, "Ga 4p": {"electrons_per_atom": 0.8, "centre_eV": -2.92, "lower_mark_eV": -4.8, "upper_mark_eV": -1.4}, "Ge 4s": {"electrons_per_atom": 0.6, "centre_eV": -6.89, "lower_mark_eV": -8.3, "upper_mark_eV": -5.0}, "Ge 4p": {"electrons_per_atom": 0.9, "centre_eV": -3.78, "lower_mark_eV": -5.0, "upper_mark_eV": -2.0}, "O 2p": {"electrons_per_atom": 4.9, "centre_eV": -1.77, "lower_mark_eV": -4.5, "upper_mark_eV": -0.3}}, "shares_within_0.3_eV_of_the_valence_band_top_percent": {"O 2p": 95, "La 5d": 1, "La 4f": 1, "the rest": 3}, "shares_within_0.3_eV_of_the_conduction_band_bottom_percent": {"O 2p": 14, "La 5d": 13, "Ga 4s": 9, "Ge 4s": 8, "La 4f": 2, "Ga 4p": 1, "the rest": 52}, "shares_of_the_highest_filled_state_percent": {"O 2p": 96, "La 4f": 1, "La 5d": 1, "the rest": 2}, "shares_of_the_lowest_empty_state_percent": {"O 2p": 12, "La 5d": 11, "Ga 4s": 10, "Ge 4s": 7, "La 4f": 1, "the rest": 59}}, "structure": {"cell": {"a": 8.234, "c": 5.067}, "sites": [["La", "3e", 0.4231, 0, 0], ["Ga", "2d", "1/3", "2/3", 0.4692], ["Ga", "3f", 0.7635, 0, 0.5], ["Ge", "1a", 0, 0, 0], ["O", "2d", "1/3", "2/3", 0.8245], ["O", "6g", 0.0785, 0.2122, 0.7731], ["O", "6g", 0.1491, 0.6946, 0.3064]], "relaxed_in": "r²SCAN", "starting_structure": "a guess, made by putting other elements into another crystal's structure, and relaxing or resizing it with learned potentials"}, "ground_state": {"method": "r²SCAN", "program": "our DFT code", "energy_above_hull_meV_per_atom": 0, "magnetic_order": "none"}, "notes_on_the_results": {"notes": ["The rest of the states lies in shells that aren't named, such as most elements' outer s, or in no orbital, as between the atoms. At the conduction-band bottom it is so large that the named shells are a poor description. Most metals' empty p shells aren't projected on, so their neighbours' counts and shares take in part of that weight."]}, "run_times": {"this_property": ["Our DFT code, r²SCAN single point with density of states (23 atoms, 80 k-points, 704-point k-mesh for the density of states): 39 s on 16 vCPUs (AMD EPYC)."]}}